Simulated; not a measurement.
{"material": "Pnma CaTiO₃(010) on I4mm BaSrTi₂O₆(110) [perovskite (100)]", "family": "junctions of semiconductors and insulators", "design": {"substrate": "BaSrTi2O6", "film": "CaTiO3", "fit": 1}, "method": "One abrupt interface between two stoichiometric slabs in vacuum, at 0 K, with the film strained to the substrate. Indices are on the axes of each space group's standard setting. Each crystal was relaxed beforehand in r²SCAN+rVV10 in VASP. The learned potential PET-MAD ranked its faces and endings, and with D3 chose the arrangement, and but for magnetic metals and some other magnets set the film's thinning and inner displacements and each slab's far face, which DFT holds as they are. r²SCAN+rVV10 in our DFT code (PAW, 480 eV, dipole correction) relaxed up to 6 Å on each side of the interface, and the same atoms of each slab alone, for up to three pairs of endings. The values are those of the pair with the highest work of separation less the cost of its two cuts, which is the potential's less what the bare slabs gain in DFT. Band edges are those of the unstrained bulk crystals in HSE06, plus any spin–orbit shift from r²SCAN in VASP, lined up by the atoms' potentials in each slab's middle, and followed to the interface along any field there.", "check_against_measurements": {"summary": "The valence offsets were compared with published measurements on 103 pairs, whatever face was measured, and the conduction offsets on 40, many of them derived from measured gaps. They were 0.91 and 0.93 eV off (root mean square). Half of the valence offsets were within 0.38 eV, but 19 missed by over 1 eV, and the worst by 3.9 eV. Sorted afterwards, those with a face that is said to be made neutral by a partly filled plane, or with a warning of a field, did no better than predicting no change, and those with a gap of over 6 eV were about 1.2 eV off. The work and the dipole are unchecked. About a fifth of the library was added after this comparison: most of its magnets, ordered alloys and semimetals, every crystal of over 24 atoms, and those with Pr, Nd or a noble gas.", "properties": {"valence offset": {"bar": "missed, with a mean error in a change of 0.92 eV, against a bar of 0.35 and 1.76 for predicting no change", "least_change_taken_as_resolved": "0.95 eV"}, "conduction offset": {"bar": "missed, with a mean error in a change of 0.70 eV, against a bar of 0.35 and 1.42 for predicting no change", "least_change_taken_as_resolved": "0.95 eV"}}}, "known_limit": "Our DFT code often warns that a k-mesh, which is shifted off Γ, lacks the crystal's symmetry. For 107 bulk crystals with that warning, the HSE06 gaps were within 0.1 eV of VASP's. Its effect on the slabs is untested.", "warnings": ["BaSrTi₂O₆ is a small ordered cell, which stands for a crystal whose mixed atoms are usually disordered. Its gap and band edges may differ from a random one's by a few tenths of an eV.", "Nothing tests how far the two crystals would react in time, or whether this interface could be grown. Other faces, endings or oxygen contents can give very different values."], "substrate": {"formula": "BaSrTi2O6", "space_group": "I4mm", "lattice_lengths_A": [5.577, 5.577, 7.928], "face": "(110)", "cells_in_the_ending": 1, "outer_planes_before_relaxing": "Ti₂O₄, BaSrO₂ at 2.0 Å", "on_the_relaxed_bare_face": "each element's outermost atom lies at a depth of 0.0 Å for O, 0.1 Å for Ti, 1.8 Å for Sr and 1.9 Å for Ba", "hse06_gap_eV": 3.31, "r2scan_rvv10_gap_without_spin_orbit_coupling_eV": 2.23, "spin_orbit_coupling_included": true, "bare_ionisation_energy_eV": 7.31, "bare_electron_affinity_eV": 4.01}, "film": {"formula": "CaTiO3", "space_group": "Pnma", "lattice_lengths_A": [5.444, 7.62, 5.363], "face": "(010)", "cells_in_the_ending": 1, "outer_planes_before_relaxing": "Ca₂O₂, O₂ at 1.6 Å, Ti₂ at 1.9 Å, O₂ at 2.2 Å", "on_the_relaxed_bare_face": "each element's outermost atom lies at a depth of 0.0 Å for O, 0.2 Å for Ca and 1.8 Å for Ti", "note": "The lattice lengths are the unstrained crystal's, and the bare levels the strained film's.", "hse06_gap_eV": 3.93, "r2scan_rvv10_gap_without_spin_orbit_coupling_eV": 2.82, "spin_orbit_coupling_included": false, "bare_ionisation_energy_eV": 5.48, "bare_electron_affinity_eV": 1.55}, "fit": "1 cell of CaTiO₃(010) on 1 of BaSrTi₂O₆(110), with [100] along [1-11], in 31.3 Å² and 100 atoms; the film is strained by +4.3% and +2.7% in the plane and −1.7% along its normal", "values": {"valence_offset_eV": -0.38, "conduction_offset_eV": 0.24, "work_of_separation_J_per_m2": 2.79, "shortest_distance_across_A": 1.91, "interface_dipole_eV": -2.22, "alignment": "straddling (type I), with the lower conduction edge in BaSrTi₂O₆ and the higher valence edge in BaSrTi₂O₆"}, "standard_errors": {}, "definitions": {"valence_offset_eV": "The film's valence edge less the substrate's.", "conduction_offset_eV": "The film's conduction edge less the substrate's.", "work_of_separation_J_per_m2": "The energy to part the interface into two relaxed slabs, with the film still strained.", "shortest_distance_across_A": "The shortest distance between an atom of the substrate and one of the film.", "interface_dipole_eV": "How far joining raises the film's levels against the substrate's, from where a common vacuum level puts them."}, "search": ["the learned potential PET-MAD, with D3's dispersion, relaxed 64 placings of 4 pairs of endings, and has a work of separation of 2.88 J/m² for this one", "BaSrTi₂O₆ ends, before relaxing and in one cell of its face, in Ti₂O₄, BaSrO₂ at 2.0 Å", "CaTiO₃ ends, before relaxing and in one cell of its face, in Ca₂O₂, O₂ at 1.6 Å, Ti₂ at 1.9 Å, O₂ at 2.2 Å", "BaSrTi₂O₆'s indices are on its ordered cell's axes, and its (110) is the (100) face of its parent perovskite"], "other_endings": ["in the same DFT with BaSrTi₂O₆ ending in BaSrO₂, Ti₂O₄ at 2.0 Å and CaTiO₃ ending in O₂, Ti₂ at 0.3 Å, O₂ at 0.6 Å, Ca₂O₂ at 2.2 Å, which ranks 0.24 J/m² behind: valence offset −0.40 eV, conduction offset +0.22 eV, dipole +2.91 eV and work of separation 2.56 J/m², with a bare ionisation energy of 4.17 eV for BaSrTi₂O₆, a bare ionisation energy of 7.48 eV for CaTiO₃ and Ti–O nearest across (its joined cell's furthest atom, of O, moved 0.27 Å)", "in the same DFT with CaTiO₃ ending in O₂, Ti₂ at 0.3 Å, O₂ at 0.6 Å, Ca₂O₂ at 2.2 Å, which ranks 0.44 J/m² behind: valence offset −0.26 eV, conduction offset +0.37 eV, dipole −0.09 eV and work of separation 2.35 J/m², with a bare ionisation energy of 7.48 eV for CaTiO₃ and O–Ti nearest across (its joined cell's furthest atom, of Ca, moved 0.48 Å)"], "bonding": "shortest distance across 1.91 Å (O–Ti, the film's atom first); contacts within 1.17 times their covalent radii and 0.7 Å of both atoms' shortest: O–Ti 6.4 per nm² at 1.91–1.92 Å, Ca–O 19.2 per nm² at 2.48–2.70 Å", "structure": {"cell_A": [[5.592, 0.0, 0.0], [-0.029, 5.591, 0.0], [0.0, 0.0, 50.4]], "symbols": "Ba Sr O O O Ti Ti O O O Ba Sr O O O Ti Ti O O O Ba Sr O O O Ti Ti O O O Ba Sr O O O Ti Ti O O O Ba Sr O O O Ti Ti O O O O O Ti Ti O O Ca Ca O O O O Ti Ti O O Ca Ca O O O O Ti Ti O O Ca Ca O O O O Ti Ti O O Ca Ca O O O O Ti Ti O O Ca Ca O O", "substrate_atoms": 50, "positions_from_the_learned_potential_A": [[2.77, 2.82, 6.9], [0.0, 0.01, 7.19], [2.72, 0.03, 6.91], [5.54, 2.87, 6.91], [1.34, 4.23, 8.85], [2.79, 0.01, 8.81], [-0.01, 2.8, 8.81], [4.12, 4.24, 8.83], [1.35, 1.45, 8.84], [4.15, 1.43, 8.82], [5.57, 0.02, 10.87], [2.78, 2.81, 10.86], [5.51, 2.84, 10.84], [2.75, 0.06, 10.84], [4.13, 1.45, 12.79], [-0.01, 2.79, 12.79], [2.77, 5.59, 12.79], [1.33, 1.46, 12.79], [4.11, 4.25, 12.79], [1.32, 4.25, 12.8], [2.76, 2.82, 14.77], [5.58, 0.01, 14.77], [2.74, 0.05, 14.77], [5.53, 2.85, 14.77], [1.32, 4.25, 16.73], [2.77, 5.59, 16.74], [-0.01, 2.79, 16.74], [4.11, 4.25, 16.74], [1.33, 1.46, 16.74], [4.13, 1.45, 16.74], [5.57, 0.02, 18.71], [2.77, 2.8, 18.71], [5.52, 2.84, 18.71], [2.75, 0.06, 18.71], [4.12, 1.47, 20.63], [0.0, 2.79, 20.67], [2.81, 0.02, 20.67], [1.33, 1.47, 20.64], [4.11, 4.28, 20.72], [1.31, 4.25, 20.72], [2.77, 2.83, 22.63], [0.0, 0.04, 22.61], [2.73, 0.16, 22.64], [5.53, 2.71, 22.65], [1.2, 4.37, 24.45], [2.89, 0.02, 24.61], [0.08, 2.89, 24.62], [4.06, 4.25, 24.47], [1.39, 1.58, 24.84], [4.18, 1.39, 24.81], [1.17, 4.37, 43.5], [3.97, 4.12, 43.48], [2.86, 5.5, 43.17], [0.08, 2.96, 43.17], [4.12, 1.31, 43.01], [1.32, 1.59, 43.01], [0.09, 0.13, 41.59], [2.88, 2.76, 41.58], [2.65, 5.17, 41.4], [5.46, 3.31, 41.4], [1.58, 1.6, 39.85], [4.38, 1.27, 39.86], [5.36, 2.82, 39.51], [2.58, 0.08, 39.51], [3.97, 4.0, 39.2], [1.17, 4.46, 39.2], [5.33, 0.01, 37.68], [2.51, 2.87, 37.68], [2.87, 0.48, 37.68], [0.04, 2.4, 37.68], [1.13, 4.43, 36.11], [3.93, 4.05, 36.1], [2.74, 0.05, 35.8], [5.53, 2.84, 35.8], [4.33, 1.26, 35.49], [1.53, 1.64, 35.5], [0.16, 0.09, 33.93], [2.95, 2.81, 33.93], [2.6, 5.21, 33.93], [5.42, 3.29, 33.93], [1.53, 1.64, 32.36], [4.33, 1.26, 32.37], [5.53, 2.85, 32.06], [2.74, 0.05, 32.06], [3.93, 4.05, 31.76], [1.13, 4.43, 31.75], [5.27, 5.57, 30.21], [2.52, 2.83, 30.21], [2.89, 0.51, 30.2], [0.04, 2.41, 30.21], [1.12, 4.5, 28.64], [3.86, 4.06, 28.63], [2.69, 5.48, 28.37], [5.57, 2.67, 28.3], [4.4, 1.25, 28.02], [1.56, 1.72, 28.04], [0.17, 0.02, 26.41], [2.98, 2.79, 26.47], [2.59, 5.28, 26.48], [5.4, 3.27, 26.49]], "relaxed_positions_A": [[2.77, 2.82, 6.9], [0.0, 0.01, 7.19], [2.72, 0.03, 6.91], [5.54, 2.87, 6.91], [1.34, 4.23, 8.85], [2.79, 0.01, 8.81], [-0.01, 2.8, 8.81], [4.12, 4.24, 8.83], [1.35, 1.45, 8.84], [4.15, 1.43, 8.82], [5.57, 0.02, 10.87], [2.78, 2.81, 10.86], [5.51, 2.84, 10.84], [2.75, 0.06, 10.84], [4.13, 1.45, 12.79], [-0.01, 2.79, 12.79], [2.77, 5.59, 12.79], [1.33, 1.46, 12.79], [4.11, 4.25, 12.79], [1.32, 4.25, 12.8], [2.76, 2.82, 14.77], [5.58, 0.01, 14.77], [2.74, 0.05, 14.77], [5.53, 2.85, 14.77], [1.32, 4.25, 16.73], [2.77, 5.59, 16.74], [-0.01, 2.79, 16.74], [4.11, 4.25, 16.74], [1.33, 1.46, 16.74], [4.13, 1.45, 16.74], [5.57, 0.02, 18.71], [2.77, 2.8, 18.71], [5.52, 2.84, 18.71], [2.75, 0.06, 18.71], [4.11, 1.47, 20.63], [0.01, 2.8, 20.68], [2.82, 0.03, 20.68], [1.33, 1.47, 20.64], [4.11, 4.28, 20.72], [1.31, 4.25, 20.72], [2.77, 2.84, 22.64], [0.01, 0.04, 22.61], [2.72, 0.16, 22.64], [5.53, 2.71, 22.65], [1.21, 4.37, 24.45], [2.89, 0.02, 24.62], [0.08, 2.88, 24.63], [4.07, 4.25, 24.47], [1.39, 1.58, 24.84], [4.19, 1.39, 24.81], [1.17, 4.37, 43.51], [3.97, 4.12, 43.49], [2.86, 5.5, 43.18], [0.08, 2.96, 43.18], [4.12, 1.31, 43.03], [1.32, 1.59, 43.02], [0.09, 0.13, 41.6], [2.88, 2.76, 41.59], [2.65, 5.16, 41.41], [5.46, 3.31, 41.41], [1.58, 1.6, 39.86], [4.38, 1.27, 39.88], [5.36, 2.81, 39.52], [2.58, 0.08, 39.52], [3.97, 4.0, 39.21], [1.17, 4.46, 39.21], [5.33, 0.01, 37.69], [2.51, 2.87, 37.69], [2.87, 0.48, 37.69], [0.04, 2.4, 37.69], [1.13, 4.43, 36.13], [3.93, 4.05, 36.12], [2.74, 0.05, 35.82], [5.53, 2.84, 35.81], [4.33, 1.26, 35.51], [1.53, 1.63, 35.51], [0.16, 0.09, 33.94], [2.95, 2.81, 33.94], [2.6, 5.21, 33.94], [5.42, 3.29, 33.94], [1.53, 1.63, 32.37], [4.33, 1.26, 32.38], [5.53, 2.84, 32.07], [2.74, 0.05, 32.07], [3.93, 4.05, 31.77], [1.13, 4.43, 31.76], [5.27, 5.57, 30.22], [2.51, 2.83, 30.23], [2.88, 0.51, 30.21], [0.04, 2.41, 30.21], [1.12, 4.5, 28.65], [3.86, 4.05, 28.64], [2.69, 5.48, 28.38], [5.57, 2.67, 28.31], [4.4, 1.25, 28.02], [1.56, 1.72, 28.05], [0.18, 0.02, 26.43], [2.99, 2.79, 26.48], [2.6, 5.28, 26.49], [5.4, 3.27, 26.49]], "largest_force_eV_per_A": 0.04}, "run_times": ["structure search with the learned potential PET-MAD and D3 (100 atoms): 250 s on 16 vCPUs (Intel Xeon).", "r²SCAN+rVV10 potentials and edges of a bulk crystal in our DFT code, 2 runs (10 to 20 atoms): 10 s each on 16 vCPUs (AMD EPYC).", "HSE06 band edges of a bulk crystal in our DFT code (10 atoms): 11 s on 16 vCPUs (AMD EPYC).", "HSE06 band edges of a bulk crystal in our DFT code (20 atoms): 12 s on 60 vCPUs (AMD EPYC).", "r²SCAN+rVV10 relaxation of a slab in our DFT code, 7 runs (50 to 100 atoms): 71 to 371 s each on 16 vCPUs (AMD EPYC, Intel Xeon).", "r²SCAN+rVV10 single point of a slab in our DFT code, 7 runs (50 to 100 atoms): 26 to 105 s each on 16 vCPUs (AMD EPYC)."]}